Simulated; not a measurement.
{"film": "amorphous In–Ga–Zn oxide (In:Ga:Zn = 5:1:6)", "defect": "one added O", "method": "Plane-wave PAW DFT in our DFT code, at the one k-point (¼, ¼, ¼) and at the film's own fixed lattice. r²SCAN found the structures, with the middle of a smooth cutoff at 330 eV in the searches and then at 540 eV. HSE06, DD-PBE0 and HISS are single points at those structures, at 510 eV. DD-PBE0 has 1/ε∞ = 0.256 of exact exchange, by the film's calculated ε∞, and HISS is a double range-separated hybrid. An even number of electrons was relaxed without spin, and then tested for a lower magnetic state in r²SCAN, but in the hybrids only at a peroxide's saddles with a narrow gap. \"HSE06, relaxed\" is no single point, but has each structure converged again in HSE06. At each charge DFT relaxed starting structures about the site. Where a first round of those gave a form of the wanted sort, with an even number of electrons, a learned potential proposed more. The lowest form of that sort was taken, which needn't be the lowest in the cell. Where hops were searched, it then settled, step by step, into any lower minimum that it reaches with its charge kept, either over less than 0.2 eV or, if that minimum is no hop away, by a way no higher than its lowest hop. The film wasn't annealed about it. At −2 the added O is an oxide ion like the rest, and is taken to be the one that is left over when all O are matched to the perfect film's sites by the least movement. At 0 two O are bonded, as a peroxide. The first starts lay within about 3.5 Å of the chosen O, and were followed wherever they relaxed to. The charge −1, which has one hole within 4.2 Å of the added O, was searched from their forms. A single hole counts as trapped if two atoms have at least 0.45 of its spin in r²SCAN, by Hirshfeld's moments. r²SCAN tends to spread a hole, and to distort the film too little about it. It may find none where a hybrid would, and the hybrids' single points may bind one too weakly. That, or a missed form, would make the correlation energy U too low. So a hole was also relaxed in HSE06 directly, with the metals pushed back from one O near the defect, and the spin set there. It began from r²SCAN's lowest minimum, or from the form with no hole, and r²SCAN's starts may include its result. In \"HSE06, relaxed\", levels and comparisons between sites take the lower of the two forms, unless that hole went over 4.2 Å away. Where it's over 0.1 eV the lower, those comparisons leave out the other methods' values that involve this charge, as a film's means always do. They leave out those values in every method where HSE06's hole didn't stay at the defect, and r²SCAN's lies over 0.2 eV above one that spread or went elsewhere. A hop moves the defect by over 1.5 Å, or changes which anions are bonded to each other. It keeps its charge all the way, and in r²SCAN has a barrier back of at least 0.15 eV. Ways on which the charge leaves for a band weren't aimed at, and don't count. An oxide ion often moves by pushing on the next, so any O within 3 Å of it may make that move. But where the spare's own place moves no more than 1.5 Å, it's called a rearrangement, and isn't ranked among the ion's hops. A peroxide's paths were searched without spin, so a lower one on which its two holes part would be missed. A hop's barrier is r²SCAN's highest saddle over the start, with no zero-point energy or correction for images. Where it has several, those within 0.1 eV of that one were tested too, and some lower ones, as where its prefactor is large. So was every saddle at which a peroxide's bond is over 1.6 Å long, or shared with a third O, as the hybrids raise those. Its rate adds the waiting time over any of them that lengthens the wait by a quarter or more in some method. An untested one may still be the slowest. A rate is along that one way, and counts no time in any minimum but the start. A hop's end may fall further. A single hop may be undone, so these aren't the activation energies of diffusion. Rates are from harmonic transition-state theory with quantum modes and no thermal expansion, times Skodje and Truhlar's tunnelling factor for a parabolic barrier. A prefactor is one saddle's rate divided by exp(−barrier/kT), so it includes the zero-point energy, which the barrier leaves out. Every method's rate has r²SCAN's prefactor, in which any other mode within 15 cm⁻¹ of zero counts as 15. A hop is a site's lowest of its sort in r²SCAN, even where the defect would sooner ionise. A site has no value where none of that sort was converged, and may have none where its search suggests a lower one, so those that have one needn't be typical. Nor has it one in a method in which the hop is shallow, with a filled level at its start or a counted saddle over the conduction edge or within 0.3 eV of it. Of a site's hops that end with the same sort of bonds among anions, only the lowest counts, and none does where a lower way was left unjoined. Two sites that lead to one form and hop count once. Each quantity is over the sites that have it in all the methods shown, if there are at least four, and a method that lacks over a fifth of its sites isn't shown. Any groups are by the metals about the defect's anion at the start.", "film's_making": "The film is modelled by 7 cubic, periodic and stoichiometric cells of 162 atoms, with no surface and no hydrogen of their own. A learned potential cooled each from a melt, at 10 K/ps from 1,900 to 700 K, at no pressure. 1 more of this film's cells was dropped for beginning to crystallise. r²SCAN relaxed the cells to zero pressure, though a cube keeps a shear stress of about 1 GPa, and aged them: it put a vacancy (neutral, and +2) or a proton at each O, or a hydride beside each metal atom, relaxed, undid that and relaxed again, and kept any form that was over 0.04 eV lower with no O–O or metal–metal bond. A wider search can still find lower ones. A sputtered or ALD film isn't made so, and its structure may differ.", "known_errors": {"hops": "At 14 sites of seven such defects in two compositions, r²SCAN's search was repeated with about twice the starts and paths. Two, of F and Cl in an O's place, found lower starts and hadn't ended. Of the others' 14 lowest barriers, eight stayed within 0.05 eV, and six fell, by 3 to 23%, so a lower hop is often missed. Converged again in cells four times as large, in r²SCAN at the lower cutoff, 13 barriers moved by 0.06 eV (root mean square; 4% of their mean), and one of them by about 20%. Another, which moves 26 atoms, didn't converge there. At the same structures, 94 r²SCAN barriers, none of them O₂'s, differed in VASP by 0.05 eV (root mean square; 4% of their mean), and the oxide ion's by 9%. Against the RPA at the same structures, 131 barriers of F, Cl, N₂ and the oxide ion differed by 8% in r²SCAN, 4% in HSE06, 5% in DD-PBE0 and 14% in HISS (root mean squares, over their mean of 1.3 eV). But 31 of a peroxide were on average 5% under the RPA's in r²SCAN, and 28% over it in HSE06, 33% in DD-PBE0 and 55% in HISS. These defects' prefactors weren't tested, and nor was the harmonic approximation."}, "lab_check": {"hops": "We know of no measured barrier or rate that is surely this defect's, so these values are unchecked."}, "density_g/cm³": 6.14, "sites": "14 in 7 cells, each an O that was chosen at random, apart from its cell's others", "of_which_are_in_a_lower_form_of_their_cell,_to_which_the_defect_led,_and_needn't_be_typical": 2, "sites_at_which_a_hop_was_found,_by_charge": {"−2": 14, "0": 14}, "the barrier of the lowest hop found at charge −2 (the spare oxide ion moves on), in eV": {"sites": 11, "mean": {"r²SCAN": 0.71, "HSE06": 0.71, "DD-PBE0": 0.71, "HISS": 0.75}, "standard_deviation": {"r²SCAN": 0.3, "HSE06": 0.33, "DD-PBE0": 0.33, "HISS": 0.41}, "least": {"r²SCAN": 0.37, "HSE06": 0.42, "DD-PBE0": 0.42, "HISS": 0.3}, "most": {"r²SCAN": 1.28, "HSE06": 1.34, "DD-PBE0": 1.36, "HISS": 1.49}, "note": "At 2 of them, in some method and with electrons at the conduction edge, the defect may sooner change its charge."}, "log10 of the rate per second of the lowest hop found at charge −2 (the spare oxide ion moves on), at 100 °C": {"sites": 11, "mean": {"r²SCAN": 3.0, "HSE06": 3.1, "DD-PBE0": 3.0, "HISS": 2.5}, "standard_deviation": {"r²SCAN": 3.5, "HSE06": 3.9, "DD-PBE0": 3.9, "HISS": 4.9}}, "log10 of the rate per second of the lowest hop found at charge −2 (the spare oxide ion moves on), at 250 °C": {"sites": 11, "mean": {"r²SCAN": 5.8, "HSE06": 5.8, "DD-PBE0": 5.8, "HISS": 5.5}, "standard_deviation": {"r²SCAN": 2.4, "HSE06": 2.6, "DD-PBE0": 2.7, "HISS": 3.3}}, "log10 of the rate per second of the lowest hop found at charge −2 (the spare oxide ion moves on), at 400 °C": {"sites": 11, "mean": {"r²SCAN": 7.3, "HSE06": 7.3, "DD-PBE0": 7.3, "HISS": 7.1}, "standard_deviation": {"r²SCAN": 1.8, "HSE06": 2.0, "DD-PBE0": 2.0, "HISS": 2.5}}, "the barrier of the lowest hop found at charge 0 (the O–O bond passes to another pair of O), in eV": {"sites": 14, "mean": {"r²SCAN": 1.07, "HSE06": 1.47, "DD-PBE0": 1.5, "HISS": 1.81, "HSE06, relaxed": 1.47}, "standard_deviation": {"r²SCAN": 0.31, "HSE06": 0.34, "DD-PBE0": 0.34, "HISS": 0.36, "HSE06, relaxed": 0.34}, "least": {"r²SCAN": 0.54, "HSE06": 0.95, "DD-PBE0": 0.98, "HISS": 1.32, "HSE06, relaxed": 0.94}, "most": {"r²SCAN": 1.61, "HSE06": 2.14, "DD-PBE0": 2.17, "HISS": 2.56, "HSE06, relaxed": 2.14}, "note": "At 14 of them, in some method and with electrons at the conduction edge, the defect may sooner change its charge."}, "log10 of the rate per second of the lowest hop found at charge 0 (the O–O bond passes to another pair of O), at 100 °C": {"sites": 14, "mean": {"r²SCAN": -0.9, "HSE06": -6.4, "DD-PBE0": -6.8, "HISS": -11.0, "HSE06, relaxed": -6.4}, "standard_deviation": {"r²SCAN": 3.9, "HSE06": 4.2, "DD-PBE0": 4.2, "HISS": 4.5, "HSE06, relaxed": 4.2}}, "log10 of the rate per second of the lowest hop found at charge 0 (the O–O bond passes to another pair of O), at 250 °C": {"sites": 14, "mean": {"r²SCAN": 3.1, "HSE06": -0.8, "DD-PBE0": -1.1, "HISS": -4.0, "HSE06, relaxed": -0.8}, "standard_deviation": {"r²SCAN": 2.7, "HSE06": 2.9, "DD-PBE0": 2.9, "HISS": 3.1, "HSE06, relaxed": 2.9}}, "log10 of the rate per second of the lowest hop found at charge 0 (the O–O bond passes to another pair of O), at 400 °C": {"sites": 14, "mean": {"r²SCAN": 5.4, "HSE06": 2.3, "DD-PBE0": 2.1, "HISS": -0.2, "HSE06, relaxed": 2.3}, "standard_deviation": {"r²SCAN": 2.1, "HSE06": 2.2, "DD-PBE0": 2.2, "HISS": 2.4, "HSE06, relaxed": 2.2}}}